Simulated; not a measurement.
{"material": "P6₃/mmc WSe₂(0001) on R-3m AgInO₂(11-20)", "family": "junctions of semiconductors and insulators", "design": {"substrate": "AgInO2", "film": "WSe2", "fit": 1}, "method": "One abrupt interface between two stoichiometric slabs in vacuum, at 0 K, with the film strained to the substrate. Indices are on the axes of each space group's standard setting. Each crystal was relaxed beforehand in r²SCAN+rVV10 in VASP. The learned potential PET-MAD ranked its faces and endings, and with D3 chose the arrangement, and but for magnetic metals and some other magnets set the film's thinning and inner displacements and each slab's far face, which DFT holds as they are. r²SCAN+rVV10 in our DFT code (PAW, 480 eV, dipole correction) relaxed up to 6 Å on each side of the interface, and the same atoms of each slab alone, for up to three pairs of endings. The values are those of the pair with the highest work of separation less the cost of its two cuts, which is the potential's less what the bare slabs gain in DFT. Band edges are those of the unstrained bulk crystals in HSE06, plus any spin–orbit shift from r²SCAN in VASP, lined up by the atoms' potentials in each slab's middle, and followed to the interface along any field there.", "check_against_measurements": {"summary": "The valence offsets were compared with published measurements on 103 pairs, whatever face was measured, and the conduction offsets on 40, many of them derived from measured gaps. They were 0.91 and 0.93 eV off (root mean square). Half of the valence offsets were within 0.38 eV, but 19 missed by over 1 eV, and the worst by 3.9 eV. Sorted afterwards, those with a face that is said to be made neutral by a partly filled plane, or with a warning of a field, did no better than predicting no change, and those with a gap of over 6 eV were about 1.2 eV off. The work and the dipole are unchecked. About a fifth of the library was added after this comparison: most of its magnets, ordered alloys and semimetals, every crystal of over 24 atoms, and those with Pr, Nd or a noble gas.", "properties": {"valence offset": {"bar": "missed, with a mean error in a change of 0.92 eV, against a bar of 0.35 and 1.76 for predicting no change", "least_change_taken_as_resolved": "0.95 eV"}, "conduction offset": {"bar": "missed, with a mean error in a change of 0.70 eV, against a bar of 0.35 and 1.42 for predicting no change", "least_change_taken_as_resolved": "0.95 eV"}}}, "known_limit": "Our DFT code often warns that a k-mesh, which is shifted off Γ, lacks the crystal's symmetry. For 107 bulk crystals with that warning, the HSE06 gaps were within 0.1 eV of VASP's. Its effect on the slabs is untested.", "warnings": ["Nothing tests how far the two crystals would react in time, or whether this interface could be grown. Other faces, endings or oxygen contents can give very different values."], "caution": "Some of these results are doubtful; see the notes after them.", "substrate": {"formula": "AgInO2", "space_group": "R-3m", "lattice_lengths_A": [3.275, 3.275, 18.912], "face": "(11-20)", "cells_in_the_ending": 1, "outer_planes_before_relaxing": "AgInO₂, AgInO₂ at 1.6 Å", "on_the_relaxed_bare_face": "each element's outermost atom lies at a depth of 0.0 Å for O, 0.1 Å for In and 0.2 Å for Ag", "hse06_gap_eV": 1.62, "r2scan_rvv10_gap_without_spin_orbit_coupling_eV": 0.7, "spin_orbit_coupling_included": true, "bare_ionisation_energy_eV": 5.86, "bare_electron_affinity_eV": 4.25}, "film": {"formula": "WSe2", "space_group": "P6_3/mmc", "lattice_lengths_A": [3.299, 3.299, 13.083], "face": "(0001)", "cells_in_the_ending": 1, "outer_planes_before_relaxing": "Se, W at 1.7 Å", "on_the_relaxed_bare_face": "each element's outermost atom lies at a depth of 0.0 Å for Se and 1.7 Å for W", "note": "The lattice lengths are the unstrained crystal's, and the bare levels the strained film's.", "hse06_gap_eV": 1.42, "r2scan_rvv10_gap_without_spin_orbit_coupling_eV": 1.12, "spin_orbit_coupling_included": true, "bare_ionisation_energy_eV": 4.98, "bare_electron_affinity_eV": 3.56}, "fit": "8 cells of WSe₂(0001) on 2 of AgInO₂(11-20), with [11-20] along [1-10-1], in 71.5 Å² and 208 atoms; the film is strained by −0.2% and −4.9% in the plane and +1.8% along its normal", "values": {"valence_offset_eV": 0.55, "conduction_offset_eV": 0.35, "work_of_separation_J_per_m2": 0.49, "shortest_distance_across_A": 2.91, "interface_dipole_eV": -0.33, "alignment": "staggered (type II), with the lower conduction edge in AgInO₂ and the higher valence edge in WSe₂"}, "standard_errors": {}, "definitions": {"valence_offset_eV": "The film's valence edge less the substrate's.", "conduction_offset_eV": "The film's conduction edge less the substrate's.", "work_of_separation_J_per_m2": "The energy to part the interface into two relaxed slabs, with the film still strained.", "shortest_distance_across_A": "The shortest distance between an atom of the substrate and one of the film.", "interface_dipole_eV": "How far joining raises the film's levels against the substrate's, from where a common vacuum level puts them."}, "search": ["the learned potential PET-MAD, with D3's dispersion, relaxed 32 placings, and has a work of separation of 0.50 J/m² for this one", "AgInO₂ ends, before relaxing and in one cell of its face, in AgInO₂, AgInO₂ at 1.6 Å", "WSe₂ ends, before relaxing and in one cell of its face, in Se, W at 1.7 Å"], "other_endings": [], "bonding": "shortest distance across 2.91 Å (Se–O, the film's atom first); contacts within 1.17 times their covalent radii and 0.7 Å of both atoms' shortest: Se–In 1.4 per nm² at 2.93 Å", "structure": {"cell_A": [[1.891, 6.304, 0.0], [-11.347, 0.0, 0.0], [0.0, 0.0, 60.48]], "symbols": "Ag In O O Ag In O O Ag In O O Ag In O O Ag In O O Ag In O O Ag In O O Ag In O O Ag In O O Ag In O O Ag In O O Ag In O O Ag In O O Ag In O O Ag In O O Ag In O O Ag In O O Ag In O O Ag In O O Ag In O O Ag In O O Ag In O O Ag In O O Ag In O O Ag In O O Ag In O O Ag In O O Ag In O O Se W Se Se W Se Se W Se Se W Se Se W Se Se W Se Se W Se Se W Se Se W Se Se W Se Se W Se Se W Se Se W Se Se W Se Se W Se Se W Se Se W Se Se W Se Se W Se Se W Se Se W Se Se W Se Se W Se Se W Se Se W Se Se W Se Se W Se Se W Se Se W Se Se W Se Se W Se Se W Se", "substrate_atoms": 112, "positions_from_the_learned_potential_A": [[-0.94, 6.29, 6.74], [-10.4, 3.14, 6.67], [-0.76, 4.2, 6.53], [-3.02, 2.08, 6.55], [-9.45, 6.3, 8.34], [-1.89, 3.15, 8.08], [-3.73, 4.24, 8.22], [-0.05, 2.05, 8.23], [-0.94, 6.3, 9.82], [-10.4, 3.15, 9.83], [-0.94, 4.22, 9.79], [-2.84, 2.08, 9.8], [1.89, 6.3, 11.44], [-1.89, 3.15, 11.44], [-3.78, 4.23, 11.44], [-0.0, 2.07, 11.44], [-0.95, 6.3, 13.07], [0.95, 3.15, 13.07], [-0.95, 4.23, 13.07], [-2.84, 2.07, 13.07], [1.89, 6.3, 14.71], [-1.89, 3.15, 14.71], [-3.78, 4.23, 14.71], [-0.0, 2.07, 14.71], [-0.95, 6.3, 16.35], [0.95, 3.15, 16.35], [-0.95, 4.23, 16.35], [-2.84, 2.07, 16.35], [1.89, 6.3, 17.99], [-1.89, 3.15, 17.99], [-3.78, 4.23, 17.99], [-0.0, 2.07, 17.99], [-0.95, 6.3, 19.63], [0.95, 3.15, 19.63], [-0.95, 4.23, 19.63], [-2.84, 2.07, 19.63], [1.89, 6.3, 21.26], [-1.89, 3.15, 21.26], [-3.78, 4.23, 21.26], [-0.0, 2.07, 21.26], [-0.95, 6.3, 22.9], [0.95, 3.15, 22.9], [-0.95, 4.23, 22.9], [-2.84, 2.07, 22.9], [-9.45, 6.3, 24.52], [-1.89, 3.15, 24.52], [-3.77, 4.22, 24.53], [-0.0, 2.08, 24.53], [-2.82, 0.0, 26.02], [-10.39, 3.14, 26.23], [-0.89, 4.25, 26.12], [-2.86, 2.06, 26.13], [-5.63, 0.03, 27.57], [-1.87, 3.16, 27.7], [-3.58, 4.27, 27.7], [-0.16, 2.07, 27.74], [-6.62, 6.29, 6.74], [-4.73, 3.14, 6.67], [-6.44, 4.2, 6.53], [-8.69, 2.08, 6.55], [-3.78, 6.3, 8.34], [-7.56, 3.15, 8.08], [-9.41, 4.24, 8.22], [-5.72, 2.05, 8.23], [-6.61, 6.3, 9.82], [-4.73, 3.15, 9.83], [-6.62, 4.22, 9.79], [-8.51, 2.08, 9.8], [-3.78, 6.3, 11.44], [-7.56, 3.15, 11.44], [-9.46, 4.23, 11.44], [-5.67, 2.07, 11.44], [-6.62, 6.3, 13.07], [-4.73, 3.15, 13.07], [-6.62, 4.23, 13.07], [-8.51, 2.07, 13.07], [-3.78, 6.3, 14.71], [-7.56, 3.15, 14.71], [-9.46, 4.23, 14.71], [-5.67, 2.07, 14.71], [-6.62, 6.3, 16.35], [-4.73, 3.15, 16.35], [-6.62, 4.23, 16.35], [-8.51, 2.07, 16.35], [-3.78, 6.3, 17.99], [-7.56, 3.15, 17.99], [-9.46, 4.23, 17.99], [-5.67, 2.07, 17.99], [-6.62, 6.3, 19.63], [-4.73, 3.15, 19.63], [-6.62, 4.23, 19.63], [-8.51, 2.07, 19.63], [-3.78, 6.3, 21.26], [-7.56, 3.15, 21.26], [-9.46, 4.23, 21.26], [-5.67, 2.07, 21.26], [-6.62, 6.3, 22.9], [-4.73, 3.15, 22.9], [-6.62, 4.23, 22.9], [-8.51, 2.07, 22.9], [-5.66, 0.0, 24.52], [-7.56, 3.15, 24.51], [-9.45, 4.21, 24.54], [-5.67, 2.09, 24.54], [-8.49, 0.0, 26.05], [-4.71, 3.16, 26.23], [-6.58, 4.25, 26.13], [-8.52, 2.05, 26.13], [1.88, 6.3, 27.58], [-7.55, 3.16, 27.69], [-9.3, 4.21, 27.75], [-5.81, 2.1, 27.76], [-3.15, 0.21, 53.95], [-3.54, 2.05, 52.25], [-3.16, 0.21, 50.55], [-3.56, 2.05, 47.21], [-3.19, 0.22, 45.51], [-3.56, 2.05, 43.82], [-3.18, 0.22, 40.56], [-3.56, 2.05, 38.86], [-3.19, 0.22, 37.16], [-2.01, 1.59, 33.94], [0.26, 6.06, 32.24], [-2.02, 1.6, 30.55], [-5.28, 2.58, 53.95], [-5.66, 4.41, 52.25], [-5.29, 2.58, 50.55], [-5.69, 4.41, 47.21], [-5.31, 2.58, 45.51], [-5.69, 4.41, 43.82], [-5.31, 2.58, 40.56], [-5.69, 4.42, 38.86], [-5.31, 2.58, 37.16], [-4.13, 3.95, 33.95], [-3.77, 2.11, 32.26], [-4.15, 3.95, 30.58], [-2.21, 3.37, 53.95], [-2.59, 5.2, 52.25], [-2.21, 3.37, 50.55], [-2.62, 5.2, 47.21], [-2.24, 3.37, 45.51], [-2.62, 5.2, 43.82], [-2.24, 3.37, 40.56], [-2.62, 5.2, 38.86], [-2.24, 3.37, 37.16], [-1.06, 4.74, 33.93], [-0.68, 2.9, 32.24], [-1.07, 4.73, 30.54], [-4.34, 5.73, 53.95], [-6.61, 1.26, 52.25], [-4.34, 5.73, 50.55], [-6.63, 1.26, 47.21], [-4.37, 5.73, 45.51], [-6.64, 1.26, 43.82], [-4.37, 5.74, 40.56], [-6.63, 1.26, 38.86], [-4.37, 5.74, 37.16], [-5.08, 0.79, 33.95], [-2.81, 5.26, 32.25], [-5.08, 0.79, 30.56], [-8.35, 1.79, 53.95], [-8.74, 3.62, 52.25], [-8.36, 1.79, 50.55], [-8.76, 3.62, 47.21], [-8.39, 1.79, 45.51], [-8.76, 3.62, 43.82], [-8.38, 1.8, 40.56], [-8.76, 3.63, 38.86], [-8.39, 1.8, 37.16], [-7.21, 3.16, 33.96], [-6.83, 1.32, 32.26], [-7.21, 3.17, 30.6], [-7.41, 4.94, 53.95], [-9.68, 0.47, 52.25], [-7.41, 4.94, 50.55], [-9.71, 0.47, 47.21], [-7.44, 4.94, 45.51], [-9.71, 0.47, 43.82], [-7.44, 4.95, 40.56], [-9.71, 0.48, 38.86], [-7.44, 4.95, 37.16], [-8.16, 0.02, 33.95], [-5.89, 4.49, 32.27], [-8.16, 0.01, 30.55], [-0.08, 1.0, 53.95], [-0.46, 2.84, 52.25], [-0.09, 1.0, 50.55], [-0.49, 2.84, 47.21], [-0.11, 1.0, 45.51], [-0.49, 2.84, 43.82], [-0.11, 1.01, 40.56], [-0.49, 2.84, 38.86], [-0.11, 1.01, 37.16], [-10.29, 2.38, 33.95], [-9.9, 0.55, 32.26], [-10.27, 2.38, 30.56], [0.86, 4.15, 53.95], [0.48, 5.99, 52.25], [0.86, 4.15, 50.55], [0.46, 5.99, 47.21], [0.83, 4.16, 45.51], [0.46, 5.99, 43.82], [0.83, 4.16, 40.56], [0.46, 5.99, 38.86], [0.83, 4.16, 37.16], [-9.35, 5.54, 33.95], [-8.97, 3.7, 32.27], [-9.33, 5.54, 30.56]], "relaxed_positions_A": [[-0.94, 6.29, 6.74], [-10.4, 3.14, 6.67], [-0.76, 4.2, 6.53], [-3.02, 2.08, 6.55], [-9.45, 6.3, 8.34], [-1.89, 3.15, 8.08], [-3.73, 4.24, 8.22], [-0.05, 2.05, 8.23], [-0.94, 6.3, 9.82], [-10.4, 3.15, 9.83], [-0.94, 4.22, 9.79], [-2.84, 2.08, 9.8], [1.89, 6.3, 11.44], [-1.89, 3.15, 11.44], [-3.78, 4.23, 11.44], [0.0, 2.07, 11.44], [-0.95, 6.3, 13.07], [0.95, 3.15, 13.07], [-0.95, 4.23, 13.07], [-2.84, 2.07, 13.07], [1.89, 6.3, 14.71], [-1.89, 3.15, 14.71], [-3.78, 4.23, 14.71], [0.0, 2.07, 14.71], [-0.95, 6.3, 16.35], [0.95, 3.15, 16.35], [-0.95, 4.23, 16.35], [-2.84, 2.07, 16.35], [1.89, 6.3, 17.99], [-1.89, 3.15, 17.99], [-3.78, 4.23, 17.99], [0.0, 2.07, 17.99], [-0.95, 6.3, 19.63], [0.95, 3.15, 19.63], [-0.95, 4.23, 19.63], [-2.84, 2.07, 19.63], [1.89, 6.3, 21.26], [-1.89, 3.15, 21.26], [-3.78, 4.23, 21.26], [0.0, 2.07, 21.26], [-0.95, 6.3, 22.9], [0.95, 3.15, 22.9], [-0.95, 4.23, 22.9], [-2.84, 2.07, 22.9], [-9.45, 6.3, 24.52], [-1.89, 3.15, 24.51], [-3.78, 4.22, 24.54], [0.01, 2.08, 24.54], [-2.82, 0.0, 26.04], [-10.39, 3.15, 26.24], [-0.9, 4.25, 26.12], [-2.86, 2.05, 26.14], [-5.64, 0.03, 27.55], [-1.87, 3.16, 27.68], [-3.58, 4.25, 27.72], [-0.16, 2.08, 27.77], [-6.62, 6.29, 6.74], [-4.73, 3.14, 6.67], [-6.44, 4.2, 6.53], [-8.69, 2.08, 6.55], [-3.78, 6.3, 8.34], [-7.56, 3.15, 8.08], [-9.41, 4.24, 8.22], [-5.72, 2.05, 8.23], [-6.61, 6.3, 9.82], [-4.73, 3.15, 9.83], [-6.62, 4.22, 9.79], [-8.51, 2.08, 9.8], [-3.78, 6.3, 11.44], [-7.56, 3.15, 11.44], [-9.46, 4.23, 11.44], [-5.67, 2.07, 11.44], [-6.62, 6.3, 13.07], [-4.73, 3.15, 13.07], [-6.62, 4.23, 13.07], [-8.51, 2.07, 13.07], [-3.78, 6.3, 14.71], [-7.56, 3.15, 14.71], [-9.46, 4.23, 14.71], [-5.67, 2.07, 14.71], [-6.62, 6.3, 16.35], [-4.73, 3.15, 16.35], [-6.62, 4.23, 16.35], [-8.51, 2.07, 16.35], [-3.78, 6.3, 17.99], [-7.56, 3.15, 17.99], [-9.46, 4.23, 17.99], [-5.67, 2.07, 17.99], [-6.62, 6.3, 19.63], [-4.73, 3.15, 19.63], [-6.62, 4.23, 19.63], [-8.51, 2.07, 19.63], [-3.78, 6.3, 21.26], [-7.56, 3.15, 21.26], [-9.46, 4.23, 21.26], [-5.67, 2.07, 21.26], [-6.62, 6.3, 22.9], [-4.73, 3.15, 22.9], [-6.62, 4.23, 22.9], [-8.51, 2.07, 22.9], [-5.67, 0.0, 24.51], [-7.56, 3.15, 24.51], [-9.45, 4.22, 24.54], [-5.67, 2.08, 24.54], [-8.5, 0.0, 26.04], [-4.72, 3.16, 26.24], [-6.58, 4.26, 26.13], [-8.53, 2.05, 26.14], [1.88, 6.3, 27.56], [-7.55, 3.16, 27.68], [-9.29, 4.21, 27.77], [-5.8, 2.11, 27.78], [-3.15, 0.21, 54.09], [-3.54, 2.05, 52.39], [-3.16, 0.21, 50.69], [-3.56, 2.05, 47.35], [-3.19, 0.21, 45.65], [-3.56, 2.05, 43.96], [-3.18, 0.22, 40.7], [-3.56, 2.05, 39.0], [-3.19, 0.22, 37.3], [-2.03, 1.59, 33.93], [0.24, 6.06, 32.24], [-2.04, 1.6, 30.54], [-5.28, 2.58, 54.09], [-5.66, 4.41, 52.39], [-5.29, 2.58, 50.69], [-5.69, 4.41, 47.35], [-5.31, 2.58, 45.65], [-5.69, 4.41, 43.96], [-5.31, 2.58, 40.7], [-5.69, 4.41, 39.0], [-5.31, 2.58, 37.3], [-4.16, 3.96, 33.96], [-3.79, 2.13, 32.25], [-4.18, 3.95, 30.56], [-2.21, 3.36, 54.09], [-2.59, 5.2, 52.39], [-2.21, 3.36, 50.69], [-2.62, 5.2, 47.35], [-2.24, 3.37, 45.65], [-2.62, 5.2, 43.96], [-2.24, 3.37, 40.7], [-2.62, 5.2, 39.0], [-2.24, 3.37, 37.3], [-1.08, 4.74, 33.93], [-0.7, 2.91, 32.23], [-1.09, 4.74, 30.53], [-4.34, 5.73, 54.09], [-6.61, 1.26, 52.39], [-4.34, 5.73, 50.69], [-6.63, 1.26, 47.35], [-4.37, 5.73, 45.65], [-6.63, 1.26, 43.96], [-4.37, 5.73, 40.7], [-6.63, 1.26, 39.0], [-4.37, 5.73, 37.3], [-5.1, 0.8, 33.95], [-2.84, 5.27, 32.25], [-5.1, 0.8, 30.55], [-8.35, 1.79, 54.09], [-8.74, 3.62, 52.39], [-8.36, 1.79, 50.69], [-8.76, 3.62, 47.35], [-8.39, 1.79, 45.65], [-8.76, 3.62, 43.96], [-8.38, 1.79, 40.7], [-8.76, 3.63, 39.0], [-8.39, 1.79, 37.3], [-7.23, 3.16, 33.95], [-6.85, 1.32, 32.25], [-7.24, 3.17, 30.6], [-7.41, 4.94, 54.09], [-9.68, 0.47, 52.39], [-7.41, 4.94, 50.69], [-9.71, 0.47, 47.35], [-7.44, 4.94, 45.65], [-9.71, 0.47, 43.96], [-7.44, 4.95, 40.7], [-9.71, 0.47, 39.0], [-7.44, 4.95, 37.3], [-8.18, 0.02, 33.96], [-5.91, 4.5, 32.26], [-8.18, 0.02, 30.55], [-0.08, 1.0, 54.09], [-0.46, 2.83, 52.39], [-0.09, 1.0, 50.69], [-0.49, 2.83, 47.35], [-0.11, 1.0, 45.65], [-0.49, 2.83, 43.96], [-0.11, 1.01, 40.7], [-0.49, 2.84, 39.0], [-0.11, 1.01, 37.3], [-10.32, 2.38, 33.96], [-9.93, 0.56, 32.26], [-10.29, 2.38, 30.54], [0.86, 4.15, 54.09], [0.48, 5.99, 52.39], [0.86, 4.15, 50.69], [0.46, 5.99, 47.35], [0.83, 4.15, 45.65], [0.46, 5.99, 43.96], [0.83, 4.16, 40.7], [0.46, 5.99, 39.0], [0.83, 4.16, 37.3], [-9.37, 5.54, 33.95], [-9.0, 3.7, 32.27], [-9.35, 5.54, 30.56]], "largest_force_eV_per_A": 0.032}, "notes_on_the_results": {"warnings": ["The joined cell has rearranged, moving an atom of Se in WSe₂ by 1.6 Å, and another search could end elsewhere.", "Alone, the slab of WSe₂ has rearranged, moving an atom of W by 1.7 Å, much as in the joined cell. Its bare levels are that slab's, and the work is measured against it."]}, "run_times": ["structure search with the learned potential PET-MAD and D3 (208 atoms): 328 s on 16 vCPUs (AMD EPYC).", "r²SCAN+rVV10 potentials and edges of a bulk crystal in our DFT code, 2 runs (4 to 6 atoms): 6 to 7 s each on 16 vCPUs (AMD EPYC, Intel Xeon).", "HSE06 band edges of a bulk crystal in our DFT code, 2 runs (4 to 6 atoms): 6 to 15 s each on 16 vCPUs (AMD EPYC).", "r²SCAN+rVV10 relaxation of a slab in our DFT code, 3 runs (96 to 208 atoms): 177 to 913 s each on 16 vCPUs (AMD EPYC, Intel Xeon).", "r²SCAN+rVV10 single point of a slab in our DFT code, 3 runs (96 to 208 atoms): 77 to 1,285 s each on 16 vCPUs (AMD EPYC, Intel Xeon)."]}